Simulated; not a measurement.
{"material": "amorphous Al₄₃Si₂₉Ta₂₈ oxide", "family": "silicate, aluminate and oxynitride glasses", "design": {"Al": 43, "Mg": 0, "Sr": 0, "La": 0, "Y": 0, "Sc": 0, "Ta": 28, "Ti": 0, "nitrogen": 0}, "nominal_atomic_percent": {"Al": 14.7, "Si": 9.91, "Ta": 9.57, "O": 65.81}, "method": "One small cell of this glass, which a learned potential quenched from the melt. r²SCAN in the DFT code relaxed the atoms without spin, in a cell whose volume the potential had set, and HSE06 was run on the result. A gap lies between a cell's highest filled and lowest empty levels at Γ, so tail and defect states count. The formation energy is from the elements' crystals and O₂ and N₂ molecules, with no correction. The quench is many orders of magnitude faster than any real melt's, and the glass has no hydrogen or pores, so a deposited film may be denser or lighter. This composition may crystallise or unmix when it is really melted.", "check_against_measurements": "None of these values has been checked against measurements.", "atoms_in_the_cell": {"Al": 12, "O": 54, "Si": 8, "Ta": 8}, "shows_crystalline_order": false, "formation_energy_ev_per_atom": -3.001, "r2scan_gap_ev": 3.393, "hse06_gap_ev": 4.53, "relaxation": {"converged": true, "steps": 11, "energy_change_ev": -0.288, "largest_force_left_ev_per_angstrom": 0.043}, "structure_from_the_learned_potential": {"cubic_cell_side_angstrom": 10.558, "positions_angstrom": {"Al": [[9.505, 4.873, 4.499], [10.389, 5.527, 1.413], [8.158, 3.618, 0.05], [10.236, 6.991, 6.818], [6.24, 5.8, 4.911], [3.632, 5.015, 3.66], [2.54, 3.574, 1.191], [5.421, 3.467, 1.32], [2.639, 2.214, 3.938], [8.902, 6.618, 9.837], [4.442, 10.489, 5.031], [6.042, 5.034, 8.989]], "O": [[5.02, 10.028, 9.392], [1.297, 1.437, 4.658], [5.192, 1.818, 0.639], [0.999, 0.172, 7.278], [4.567, 5.897, 9.082], [4.061, 1.666, 4.889], [5.95, 4.168, 7.485], [9.42, 3.076, 4.483], [9.93, 5.653, 3.058], [2.384, 5.815, 7.361], [9.79, 10.345, 4.884], [9.904, 0.18, 2.208], [0.709, 9.136, 9.443], [7.578, 0.053, 1.028], [4.891, 4.642, 4.876], [7.733, 4.884, 4.769], [3.167, 3.358, 6.839], [4.018, 4.427, 1.997], [8.415, 8.796, 3.212], [6.16, 6.722, 6.359], [8.968, 1.356, 6.993], [2.27, 7.02, 9.667], [5.941, 8.621, 1.118], [4.896, 10.118, 6.647], [10.508, 7.093, 0.478], [8.182, 8.189, 10.153], [6.483, 3.469, 2.704], [1.199, 4.585, 1.105], [8.387, 2.889, 9.07], [3.022, 9.52, 4.641], [2.32, 4.01, 4.444], [0.953, 7.897, 6.041], [0.55, 8.674, 3.281], [6.534, 2.244, 5.558], [2.902, 6.613, 3.914], [6.407, 4.189, 10.533], [7.816, 1.166, 3.32], [10.325, 6.816, 8.61], [0.548, 2.993, 6.762], [6.108, 6.946, 3.567], [6.433, 8.499, 8.168], [10.48, 5.458, 5.906], [3.2, 3.138, 10.145], [7.687, 0.289, 8.982], [3.783, 8.084, 7.849], [4.829, 1.862, 8.076], [10.222, 0.978, 9.342], [5.621, 9.823, 3.899], [8.975, 5.158, 0.279], [2.598, 2.208, 2.25], [8.624, 7.597, 6.756], [8.723, 2.482, 1.23], [7.48, 6.149, 8.68], [2.392, 0.56, 9.502]], "Si": [[0.949, 0.088, 8.914], [7.22, 7.24, 7.412], [4.93, 9.213, 7.932], [8.802, 1.419, 8.609], [0.778, 7.569, 9.733], [8.558, 1.034, 1.869], [9.804, 9.652, 3.423], [3.308, 6.642, 8.474]], "Ta": [[6.55, 8.61, 2.895], [4.044, 1.522, 9.725], [7.536, 2.85, 4.12], [1.692, 4.349, 6.291], [6.944, 9.54, 10.164], [5.001, 2.97, 6.479], [0.044, 1.172, 5.981], [1.897, 8.108, 4.468]]}}, "structure_relaxed_by_dft": {"cubic_cell_side_angstrom": 10.558, "positions_angstrom": {"Al": [[9.522, 4.856, 4.53], [10.407, 5.559, 1.438], [8.148, 3.623, 0.061], [10.279, 6.992, 6.829], [6.27, 5.849, 4.855], [3.631, 5.014, 3.666], [2.513, 3.577, 1.194], [5.43, 3.472, 1.347], [2.62, 2.171, 3.919], [8.907, 6.611, 9.849], [4.474, 10.484, 4.984], [6.038, 5.036, 8.986]], "O": [[5.034, 10.031, 9.352], [1.29, 1.411, 4.668], [5.149, 1.83, 0.642], [0.922, 0.228, 7.225], [4.532, 5.857, 9.034], [4.036, 1.657, 4.914], [6.004, 4.133, 7.486], [9.428, 3.031, 4.625], [9.968, 5.609, 3.085], [2.314, 5.886, 7.365], [9.784, 10.328, 4.861], [9.856, 0.132, 2.174], [0.678, 9.13, 9.335], [7.419, 10.415, 1.261], [4.933, 4.676, 4.828], [7.745, 4.881, 4.726], [3.268, 3.551, 6.882], [4.007, 4.408, 2.0], [8.424, 8.738, 3.231], [6.196, 6.718, 6.35], [8.954, 1.346, 7.08], [2.279, 7.045, 9.689], [5.927, 8.482, 1.02], [4.975, 10.081, 6.594], [10.495, 7.13, 0.477], [8.22, 8.217, 10.106], [6.542, 3.487, 2.688], [1.212, 4.627, 1.104], [8.444, 2.982, 9.054], [3.051, 9.489, 4.638], [2.321, 3.975, 4.445], [0.964, 7.966, 6.07], [0.552, 8.651, 3.28], [6.528, 2.232, 5.554], [2.827, 6.577, 3.96], [6.396, 4.182, 10.524], [7.855, 1.197, 3.359], [10.336, 6.781, 8.626], [0.647, 3.005, 6.787], [6.133, 7.041, 3.544], [6.465, 8.503, 8.179], [10.525, 5.482, 5.888], [3.131, 3.109, 10.122], [7.742, 0.379, 9.235], [3.799, 8.082, 7.839], [4.815, 1.859, 8.095], [10.27, 1.033, 9.374], [5.598, 9.889, 3.754], [8.967, 5.168, 0.334], [2.594, 2.19, 2.224], [8.658, 7.593, 6.764], [8.603, 2.338, 1.127], [7.478, 6.147, 8.683], [2.382, 0.521, 9.46]], "Si": [[0.932, 0.103, 8.862], [7.246, 7.237, 7.408], [4.959, 9.206, 7.906], [8.838, 1.481, 8.684], [0.777, 7.58, 9.727], [8.478, 0.947, 1.874], [9.791, 9.617, 3.4], [3.282, 6.654, 8.463]], "Ta": [[6.567, 8.674, 2.788], [3.99, 1.533, 9.751], [7.527, 2.867, 4.149], [1.706, 4.371, 6.272], [6.907, 9.501, 10.157], [5.006, 2.945, 6.535], [10.503, 1.212, 5.912], [1.887, 8.11, 4.485]]}}, "run_times": ["a learned potential's quench at 7 K/ps in LAMMPS, 4 melts to a run, 4 runs (398 to 403 atoms): 3,823 to 4,109 s each on 4 vCPUs (AMD EPYC).", "a learned potential's quench of 6 small cells in LAMMPS (82 atoms): 239 s on 4 vCPUs (AMD EPYC).", "r²SCAN relaxation, 6 runs (82 atoms): 24 to 97 s each on 16 vCPUs (AMD EPYC, Intel Xeon).", "r²SCAN single point, 6 runs (82 atoms): 6 to 18 s each on 16 vCPUs (AMD EPYC, Intel Xeon).", "HSE06 single point, 6 runs (82 atoms): 15 to 27 s each on 16 vCPUs (AMD EPYC, Intel Xeon)."]}